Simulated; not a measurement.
{"material": "Pnma MoGe₂(100) on C2/m MgV₂O₆(10-1)", "family": "metals on semiconductors and insulators", "design": {"substrate": "MgV2O6", "film": "MoGe2", "fit": 1}, "method": "One abrupt interface between two stoichiometric slabs in vacuum, at 0 K, with the film strained to the substrate. Indices are on the axes of each space group's standard setting. Each crystal was relaxed beforehand in r²SCAN+rVV10 in VASP. The learned potential PET-MAD ranked its faces and endings, and with D3 chose the arrangement, and but for magnetic metals and some other magnets set the film's thinning and inner displacements and each slab's far face, which DFT holds as they are. r²SCAN+rVV10 in our DFT code (PAW, 480 eV, dipole correction) relaxed up to 6 Å on each side of the interface, and the same atoms of each slab alone, for up to three pairs of endings. The values are those of the pair with the highest work of separation less the cost of its two cuts, which is the potential's less what the bare slabs gain in DFT. Band edges are those of the unstrained bulk crystals in HSE06, plus any spin–orbit shift from r²SCAN in VASP, lined up by the atoms' potentials in each slab's middle, and followed to the interface along any field there.", "check_against_measurements": {"summary": "The barriers were compared with published measurements on 249 pairs, whatever face was measured and with a pair's two barriers related by its measured gap, and were 0.45 eV off for electrons and 0.53 for holes (root mean square), with the largest misses on wide gaps. Their differences between two substrates under one metal beat predicting none, though for electrons only narrowly without the gaps of over 5 eV, but those between two metals on one substrate didn't: they were 0.44 eV off against 0.38, though 70% of those measured at 0.2 eV or more had the right sign. The works were compared with those of 62 pairs, mostly from liquid drops on ceramics or glass and then raised by 28% (the median by which the solid metals' calculated surface energies exceed their liquids' measured surface tensions), and were 0.76 J/m² too high on average, most of all on nitrides, SiC and diamond, and their differences were worse than predicting none (1.04 against 0.54 J/m²). The dipole is unchecked. Where two metals' barriers were calculated to differ by 0.65 eV or more, the measured difference was typically a third of that, so a ranking of metals is the calculation's, and may not hold in real contacts. The 25 electron barriers that were calculated at 0.6 eV or less, with 1.5 eV or more for holes, were 0.5 eV too low on average. About a fifth of the library was added after this comparison: most of its magnets, ordered alloys and semimetals, every crystal of over 24 atoms, and those with Pr, Nd or a noble gas. Eleven electron barriers with those metals, seven of them Cr's, were then 0.77 eV off, or 0.43 without Cr on BN, which was 2.2 eV too low. Three more were stopped unfinished.", "properties": {"electron barrier": {"bar": "missed, with an error in a change of substrate of 0.63 eV, against a bar of 0.40 and 1.31 for predicting no change", "least_change_taken_as_resolved": "0.65 eV"}, "hole barrier": {"bar": "missed, with an error in a change of substrate of 0.80 eV, against a bar of 0.40 and 1.71 for predicting no change", "least_change_taken_as_resolved": "0.8 eV"}}, "failed": {"a barrier's change between two metals on one substrate": "an error of 0.44 eV, against a bar of 0.40 and 0.38 for predicting no change", "work of separation": "an error in a change of 1.04 J/m², against a bar of 0.45 and 0.54 for predicting no change"}}, "known_limit": "Against measurements of liquid metals on crystals with a gap, this method's works of separation did worse than predicting no change. They are those of ideal, clean faces, and can be many times the measured ones, above all on diamond, SiC and nitrides. Our DFT code often warns that a k-mesh, which is shifted off Γ, lacks the crystal's symmetry. For 107 bulk crystals with that warning, the HSE06 gaps were within 0.1 eV of VASP's. Its effect on the slabs is untested.", "warnings": ["Nothing tests how far the two crystals would react in time, or whether this interface could be grown. Other faces, endings or oxygen contents can give very different values."], "substrate": {"formula": "MgV2O6", "space_group": "C2/m", "lattice_lengths_A": [9.242, 3.469, 6.634], "face": "(10-1)", "cells_in_the_ending": 1, "outer_planes_before_relaxing": "O, O at 0.4 Å, MgVO at 1.0 Å, VO at 1.4 Å", "on_the_relaxed_bare_face": "each element's outermost atom lies at a depth of 0.0 Å for O, 0.7 Å for V and 1.1 Å for Mg", "hse06_gap_eV": 3.98, "r2scan_rvv10_gap_without_spin_orbit_coupling_eV": 2.85, "spin_orbit_coupling_included": false, "bare_ionisation_energy_eV": 8.59, "bare_electron_affinity_eV": 4.61}, "film": {"formula": "MoGe2", "space_group": "Pnma", "lattice_lengths_A": [6.334, 3.451, 8.56], "face": "(100)", "cells_in_the_ending": 1, "outer_planes_before_relaxing": "Ge, Ge at 0.5 Å, Mo₂ at 1.2 Å, Ge at 1.9 Å", "on_the_relaxed_bare_face": "each element's outermost atom lies at a depth of 0.0 Å for Ge and 1.1 Å for Mo", "note": "The lattice lengths are the unstrained crystal's, and the bare levels the strained film's.", "bare_work_function_eV": 4.86}, "fit": "1 cell of MoGe₂(100) on 1 of MgV₂O₆(10-1), with [010] along [010], in 31.1 Å² and 78 atoms; the film is strained by +4.7% and +0.5% in the plane and −1.1% along its normal", "values": {"electron_barrier_eV": 0.6, "hole_barrier_eV": 3.39, "work_of_separation_J_per_m2": 1.22, "shortest_distance_across_A": 1.87, "interface_dipole_eV": -0.34}, "standard_errors": {}, "definitions": {"electron_barrier_eV": "The substrate's conduction edge less the Fermi level.", "hole_barrier_eV": "The Fermi level less the substrate's valence edge.", "work_of_separation_J_per_m2": "The energy to part the interface into two relaxed slabs, with the film still strained.", "shortest_distance_across_A": "The shortest distance between an atom of the substrate and one of the film.", "interface_dipole_eV": "How far joining raises the film's levels against the substrate's, from where a common vacuum level puts them."}, "search": ["the learned potential PET-MAD, with D3's dispersion, relaxed 32 placings, and has a work of separation of 1.35 J/m² for this one", "MgV₂O₆ ends, before relaxing and in one cell of its face, in O, O at 0.4 Å, MgVO at 1.0 Å, VO at 1.4 Å", "MoGe₂ ends, before relaxing and in one cell of its face, in Ge, Ge at 0.5 Å, Mo₂ at 1.2 Å, Ge at 1.9 Å"], "other_endings": [], "bonding": "shortest distance across 1.87 Å (Ge–O, the film's atom first); contacts within 1.17 times their covalent radii and 0.7 Å of both atoms' shortest: Ge–O 3.2 per nm² at 1.87 Å, Mo–O 3.2 per nm² at 1.95 Å, Ge–V 3.2 per nm² at 2.50 Å", "structure": {"cell_A": [[3.469, 0.0, 0.0], [0.0, 8.96, 0.0], [0.0, 0.0, 44.8]], "symbols": "O O O V Mg V O O O O O O V Mg V O O O O O O V Mg V O O O O O O V Mg V O O O O O O V Mg V O O O O O O V Mg V O O O Ge Ge Mo Mo Ge Ge Ge Ge Mo Mo Ge Ge Ge Ge Mo Mo Ge Ge Ge Ge Mo Mo Ge Ge", "substrate_atoms": 54, "positions_from_the_learned_potential_A": [[0.0, 6.07, 7.16], [1.74, 4.07, 7.3], [0.0, 8.69, 7.82], [3.47, 4.0, 7.88], [1.73, 1.04, 8.24], [0.0, 7.11, 8.42], [0.0, 2.28, 8.08], [1.74, 6.94, 9.03], [3.47, 4.63, 9.4], [1.74, 0.6, 10.18], [3.47, 7.43, 10.55], [1.73, 3.07, 11.12], [1.73, 7.24, 11.12], [3.46, 4.36, 11.37], [1.73, 1.48, 11.6], [1.73, 5.65, 11.61], [3.47, 1.28, 12.16], [1.73, 8.16, 12.52], [3.47, 3.92, 13.33], [1.73, 1.83, 13.69], [-0.0, 6.44, 14.22], [0.0, 1.66, 14.26], [1.73, 7.73, 14.49], [-0.0, 4.85, 14.73], [0.0, 0.06, 14.77], [1.73, 4.68, 15.3], [0.0, 2.59, 15.66], [1.73, 7.31, 16.46], [0.0, 5.23, 16.82], [1.73, 0.88, 17.35], [1.73, 5.06, 17.39], [0.0, 2.17, 17.63], [1.73, 8.24, 17.86], [1.73, 3.46, 17.9], [3.47, 8.07, 18.43], [1.73, 5.99, 18.79], [3.47, 1.75, 19.6], [1.74, 8.58, 19.96], [3.46, 4.2, 20.59], [0.0, 8.39, 20.5], [1.72, 5.44, 20.74], [3.46, 2.57, 21.03], [0.0, 6.82, 21.08], [1.72, 2.49, 21.66], [0.01, 0.47, 21.83], [1.72, 4.98, 22.76], [3.45, 2.91, 23.33], [1.83, 8.0, 23.47], [1.72, 3.39, 23.65], [3.43, 0.57, 23.79], [1.86, 6.42, 23.96], [1.69, 1.43, 24.55], [0.05, 6.12, 24.36], [1.72, 3.99, 25.27], [3.43, 4.52, 37.64], [3.43, 0.71, 37.27], [3.43, 7.09, 36.47], [1.7, 2.62, 36.57], [1.7, 5.19, 35.92], [1.7, 8.79, 35.45], [3.43, 2.32, 34.67], [3.43, 5.94, 34.17], [3.43, 8.52, 33.43], [1.7, 4.04, 33.48], [1.7, 1.47, 32.79], [1.7, 6.83, 32.32], [3.43, 4.33, 31.54], [3.43, 0.75, 31.06], [3.43, 7.09, 30.36], [1.7, 2.63, 30.38], [1.7, 5.19, 29.66], [1.7, 8.83, 29.32], [3.43, 2.4, 28.33], [3.43, 5.92, 27.88], [3.43, 8.6, 27.45], [1.7, 4.03, 27.23], [1.7, 1.35, 26.43], [1.69, 7.03, 26.35]], "relaxed_positions_A": [[0.0, 6.07, 7.16], [1.74, 4.07, 7.3], [0.0, 8.69, 7.82], [3.47, 4.0, 7.88], [1.73, 1.04, 8.24], [0.0, 7.11, 8.42], [0.0, 2.28, 8.08], [1.74, 6.94, 9.03], [3.47, 4.63, 9.4], [1.74, 0.6, 10.18], [3.47, 7.43, 10.55], [1.73, 3.07, 11.12], [1.73, 7.24, 11.12], [3.46, 4.36, 11.37], [1.73, 1.48, 11.6], [1.73, 5.65, 11.61], [3.47, 1.28, 12.16], [1.73, 8.16, 12.52], [3.47, 3.92, 13.33], [1.73, 1.83, 13.69], [0.0, 6.44, 14.22], [0.0, 1.66, 14.26], [1.73, 7.73, 14.49], [0.0, 4.85, 14.73], [0.0, 0.06, 14.77], [1.73, 4.68, 15.3], [0.0, 2.59, 15.66], [1.73, 7.31, 16.46], [0.0, 5.23, 16.82], [1.73, 0.88, 17.35], [1.73, 5.06, 17.39], [0.0, 2.17, 17.63], [1.73, 8.24, 17.86], [1.73, 3.46, 17.9], [3.47, 8.07, 18.43], [1.73, 5.99, 18.79], [3.47, 1.75, 19.6], [1.74, 8.59, 19.95], [3.46, 4.22, 20.54], [0.0, 8.42, 20.52], [1.73, 5.46, 20.76], [3.46, 2.61, 21.02], [0.0, 6.85, 21.07], [1.73, 2.5, 21.61], [0.01, 0.47, 21.86], [1.72, 4.99, 22.74], [3.46, 2.96, 23.25], [1.8, 7.97, 23.51], [1.73, 3.38, 23.65], [3.45, 0.47, 23.85], [1.85, 6.38, 23.97], [1.71, 1.49, 24.51], [0.04, 6.08, 24.35], [1.73, 4.01, 25.27], [3.43, 4.68, 37.67], [3.44, 0.86, 37.3], [3.44, 7.25, 36.5], [1.7, 2.78, 36.6], [1.7, 5.34, 35.95], [1.7, 8.95, 35.48], [3.44, 2.48, 34.7], [3.44, 6.1, 34.2], [3.44, 8.68, 33.46], [1.7, 4.19, 33.52], [1.7, 1.62, 32.82], [1.7, 6.99, 32.35], [3.44, 4.48, 31.57], [3.44, 0.9, 31.09], [3.44, 7.26, 30.37], [1.7, 2.79, 30.4], [1.7, 5.34, 29.68], [1.7, 9.03, 29.34], [3.44, 2.42, 28.34], [3.44, 6.02, 27.87], [3.44, 8.69, 27.47], [1.71, 4.09, 27.22], [1.71, 1.34, 26.37], [1.69, 7.26, 26.31]], "largest_force_eV_per_A": 0.06}, "run_times": ["structure search with the learned potential PET-MAD and D3 (78 atoms): 225 s on 16 vCPUs (AMD EPYC).", "r²SCAN+rVV10 potentials and edges of a bulk crystal in our DFT code (9 atoms): 6 s on 16 vCPUs (AMD EPYC).", "HSE06 band edges of a bulk crystal in our DFT code (9 atoms): 11 s on 16 vCPUs (Intel Xeon).", "r²SCAN+rVV10 relaxation of a slab in our DFT code, 3 runs (24 to 78 atoms): 55 to 522 s each on 16 vCPUs (Intel Xeon).", "r²SCAN+rVV10 single point of a slab in our DFT code, 3 runs (24 to 78 atoms): 48 to 152 s each on 16 vCPUs (Intel Xeon)."]}